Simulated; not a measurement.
{"material": "amorphous Ge₃₄Sb₁₉As₇Se₄₀", "family": "chalcogenide glasses", "design": {"Ge": 34, "As": 7, "Sb": 19, "Si": 0, "Ga": 0, "chalcogens": {"Se": 100}}, "nominal_atomic_percent": {"Ge": 34, "Sb": 19, "As": 7, "Se": 40.0}, "method": "One small cell of this glass, which a learned potential quenched from the melt. r²SCAN-D3 in the DFT code relaxed the atoms without spin, in a cell whose volume the potential had set, and HSE06 was run on the result. A gap lies between a cell's highest filled and lowest empty levels at Γ. The gap without tail states leaves about four orbitals per hundred atoms out of each band. The formation energy is from the elements' crystals, with no correction. The quench is many orders of magnitude faster than any real melt's, and the glass has no hydrogen or pores, so a deposited film may be denser or lighter. This composition may crystallise or unmix when it is really melted. In tests r²SCAN-D3 lowered the potential's resting cells by 20 to 75 meV/atom, so the potential's structures are approximate.", "check_against_measurements": "None of these values has been checked against measurements.", "atoms_in_the_cell": {"As": 6, "Ge": 28, "Sb": 16, "Se": 33}, "shows_crystalline_order": false, "formation_energy_ev_per_atom": -0.056, "r2scan_gap_ev": 0.727, "r2scan_gap_without_tail_states_ev": 1.277, "hse06_gap_ev": 0.972, "hse06_gap_without_tail_states_ev": 1.611, "relaxation": {"converged": true, "steps": 21, "energy_change_ev": -2.433, "largest_force_left_ev_per_angstrom": 0.047}, "structure_from_the_learned_potential": {"cubic_cell_side_angstrom": 13.292, "positions_angstrom": {"As": [[12.598, 8.192, 11.041], [1.744, 8.217, 5.134], [1.9, 1.756, 9.182], [12.189, 1.354, 6.963], [0.864, 3.512, 12.572], [13.283, 10.929, 8.551]], "Ge": [[6.607, 11.182, 1.392], [2.43, 5.774, 5.293], [3.495, 9.255, 3.73], [10.26, 2.531, 8.134], [3.872, 0.818, 10.438], [2.888, 2.752, 0.473], [1.478, 2.921, 2.638], [4.402, 4.701, 6.701], [7.804, 0.228, 1.979], [1.752, 3.887, 10.334], [3.341, 2.372, 7.146], [7.597, 10.682, 4.546], [11.763, 0.062, 3.203], [4.449, 4.522, 12.682], [9.7, 10.19, 3.118], [3.227, 7.72, 10.694], [0.262, 8.455, 8.803], [5.492, 8.617, 9.772], [6.401, 1.776, 10.691], [12.424, 5.39, 7.588], [4.37, 12.314, 1.783], [3.625, 11.764, 9.602], [9.435, 4.863, 0.783], [1.527, 12.635, 4.732], [9.075, 2.679, 2.072], [8.291, 6.599, 2.101], [13.215, 8.09, 3.45], [5.15, 1.115, 4.607]], "Sb": [[0.088, 10.783, 11.308], [5.672, 6.041, 2.515], [8.446, 3.502, 4.605], [10.444, 2.773, 10.858], [12.059, 5.641, 3.46], [7.929, 1.474, 7.322], [0.546, 9.202, 1.085], [1.135, 7.006, 12.558], [8.793, 12.514, 9.034], [7.281, 8.764, 11.782], [8.608, 4.968, 11.54], [9.394, 6.281, 4.481], [0.233, 1.059, 11.633], [11.697, 13.161, 9.13], [2.802, 0.244, 12.835], [8.867, 8.202, 7.916]], "Se": [[2.713, 10.361, 11.374], [2.073, 11.745, 7.754], [11.649, 9.652, 4.399], [5.371, 1.327, 1.987], [5.762, 3.7, 4.844], [7.766, 13.2, 4.431], [11.32, 12.905, 5.534], [0.594, 4.29, 6.116], [3.904, 4.97, 10.32], [5.597, 8.19, 4.023], [9.286, 9.369, 10.23], [8.766, 10.562, 6.759], [4.938, 6.776, 0.116], [10.352, 12.084, 1.704], [11.384, 2.357, 2.804], [2.545, 1.735, 4.753], [2.403, 7.627, 8.379], [3.925, 11.663, 4.259], [9.119, 8.705, 1.309], [5.521, 10.734, 8.65], [0.646, 12.813, 2.403], [11.678, 5.722, 0.89], [6.934, 3.307, 8.88], [10.131, 4.814, 7.463], [4.918, 0.546, 7.166], [2.391, 5.206, 2.931], [8.688, 0.829, 11.327], [3.096, 9.514, 1.4], [6.648, 3.423, 12.594], [6.649, 11.258, 12.293], [6.429, 7.214, 8.111], [12.931, 4.986, 9.858], [12.199, 7.676, 7.033]]}}, "structure_relaxed_by_dft": {"cubic_cell_side_angstrom": 13.292, "positions_angstrom": {"As": [[12.544, 8.197, 11.343], [1.566, 8.384, 5.175], [1.56, 1.823, 8.85], [12.178, 1.063, 7.194], [0.843, 3.429, 12.48], [13.067, 10.896, 9.004]], "Ge": [[6.616, 11.576, 1.416], [2.421, 5.954, 5.344], [3.462, 9.24, 3.829], [10.247, 2.364, 8.216], [3.79, 1.016, 9.763], [2.956, 2.97, 0.414], [1.61, 3.148, 2.636], [4.504, 4.865, 6.766], [7.911, 0.418, 1.838], [1.686, 3.804, 10.25], [3.153, 2.604, 6.951], [7.306, 10.746, 3.8], [11.775, 13.184, 3.28], [4.49, 4.587, 12.524], [9.603, 10.181, 2.803], [3.079, 8.032, 10.764], [13.261, 8.417, 9.026], [5.432, 8.676, 10.011], [6.659, 1.389, 11.088], [12.272, 5.438, 7.615], [4.349, 12.771, 1.754], [3.274, 11.874, 9.555], [9.475, 4.899, 0.542], [1.661, 12.68, 4.785], [9.163, 2.667, 1.782], [8.386, 6.494, 2.114], [13.151, 8.059, 3.406], [5.493, 1.45, 4.557]], "Sb": [[0.029, 10.808, 11.729], [5.575, 5.818, 2.501], [9.104, 3.257, 4.405], [10.658, 2.625, 10.893], [12.366, 5.47, 3.152], [7.926, 1.282, 7.485], [0.753, 9.077, 1.063], [1.252, 6.904, 12.486], [8.516, 12.125, 9.079], [7.339, 8.523, 11.917], [8.723, 4.828, 11.239], [9.762, 6.062, 4.32], [0.771, 0.77, 11.887], [11.365, 12.945, 9.309], [3.477, 0.634, 12.608], [8.544, 8.272, 7.832]], "Se": [[2.634, 10.501, 11.511], [1.598, 11.696, 7.789], [11.484, 9.618, 4.227], [5.599, 1.69, 2.031], [6.059, 3.961, 5.054], [7.909, 13.143, 4.205], [11.322, 12.673, 5.592], [0.397, 4.512, 5.985], [3.841, 4.991, 10.211], [5.536, 7.977, 4.015], [9.303, 8.995, 10.216], [8.403, 10.691, 6.862], [4.825, 6.787, 0.093], [10.398, 12.182, 1.556], [11.367, 2.326, 2.938], [2.759, 1.787, 4.562], [2.204, 7.916, 8.525], [3.983, 11.555, 4.475], [9.385, 8.501, 1.083], [5.199, 10.725, 8.76], [0.687, 12.789, 2.472], [11.768, 5.544, 0.607], [6.973, 2.951, 9.212], [10.015, 4.689, 7.576], [4.676, 0.752, 7.355], [2.566, 5.45, 2.942], [9.004, 0.801, 11.677], [3.212, 9.549, 1.492], [6.754, 3.544, 12.561], [6.51, 10.946, 12.418], [6.175, 7.236, 8.263], [12.92, 5.092, 9.866], [11.957, 7.75, 7.179]]}}, "run_times": ["a learned potential's quench at 0.5 K/ps in LAMMPS, 4 melts to a run, 4 runs (400 atoms): 6,627 to 6,942 s each on 4 vCPUs (AMD EPYC).", "a learned potential's quench of 6 small cells in LAMMPS (79 atoms): 236 s on 4 vCPUs (AMD EPYC).", "r²SCAN-D3 relaxation, 6 runs (78 to 83 atoms): 120 to 433 s each on 16 vCPUs (AMD EPYC, Intel Xeon).", "r²SCAN-D3 single point, 6 runs (78 to 83 atoms): 8 to 27 s each on 16 vCPUs (AMD EPYC, Intel Xeon).", "HSE06 single point, 6 runs (78 to 83 atoms): 23 to 103 s each on 16 vCPUs (AMD EPYC, Intel Xeon)."]}